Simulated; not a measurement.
{"material": "Pn-3m Cu₂O(110) on Fm-3m CaSe(100)", "family": "junctions of semiconductors and insulators", "design": {"substrate": "CaSe", "film": "Cu2O", "fit": 1}, "method": "One abrupt interface between two stoichiometric slabs in vacuum, at 0 K, with the film strained to the substrate. Indices are on the axes of each space group's standard setting. Each crystal was relaxed beforehand in r²SCAN+rVV10 in VASP. The learned potential PET-MAD ranked its faces and endings, and with D3 chose the arrangement, and but for magnetic metals and some other magnets set the film's thinning and inner displacements and each slab's far face, which DFT holds as they are. r²SCAN+rVV10 in our DFT code (PAW, 480 eV, dipole correction) relaxed up to 6 Å on each side of the interface, and the same atoms of each slab alone, for up to three pairs of endings. The values are those of the pair with the highest work of separation less the cost of its two cuts, which is the potential's less what the bare slabs gain in DFT. Band edges are those of the unstrained bulk crystals in HSE06, plus any spin–orbit shift from r²SCAN in VASP, lined up by the atoms' potentials in each slab's middle, and followed to the interface along any field there.", "check_against_measurements": {"summary": "The valence offsets were compared with published measurements on 103 pairs, whatever face was measured, and the conduction offsets on 40, many of them derived from measured gaps. They were 0.91 and 0.93 eV off (root mean square). Half of the valence offsets were within 0.38 eV, but 19 missed by over 1 eV, and the worst by 3.9 eV. Sorted afterwards, those with a face that is said to be made neutral by a partly filled plane, or with a warning of a field, did no better than predicting no change, and those with a gap of over 6 eV were about 1.2 eV off. The work and the dipole are unchecked. About a fifth of the library was added after this comparison: most of its magnets, ordered alloys and semimetals, every crystal of over 24 atoms, and those with Pr, Nd or a noble gas.", "properties": {"valence offset": {"bar": "missed, with a mean error in a change of 0.92 eV, against a bar of 0.35 and 1.76 for predicting no change", "least_change_taken_as_resolved": "0.95 eV"}, "conduction offset": {"bar": "missed, with a mean error in a change of 0.70 eV, against a bar of 0.35 and 1.42 for predicting no change", "least_change_taken_as_resolved": "0.95 eV"}}}, "known_limit": "Our DFT code often warns that a k-mesh, which is shifted off Γ, lacks the crystal's symmetry. For 107 bulk crystals with that warning, the HSE06 gaps were within 0.1 eV of VASP's. Its effect on the slabs is untested.", "warnings": ["Nothing tests how far the two crystals would react in time, or whether this interface could be grown. Other faces, endings or oxygen contents can give very different values."], "caution": "Some of these results are doubtful; see the notes after them.", "substrate": {"formula": "CaSe", "space_group": "Fm-3m", "lattice_lengths_A": [5.92, 5.92, 5.92], "face": "(100)", "cells_in_the_ending": 1, "outer_planes_before_relaxing": "CaSe, CaSe at 3.0 Å", "on_the_relaxed_bare_face": "each element's outermost atom lies at a depth of 0.0 Å for Se and 0.1 Å for Ca", "hse06_gap_eV": 2.85, "r2scan_rvv10_gap_without_spin_orbit_coupling_eV": 2.46, "spin_orbit_coupling_included": true, "bare_ionisation_energy_eV": 5.04, "bare_electron_affinity_eV": 2.19}, "film": {"formula": "Cu2O", "space_group": "Pn-3m", "lattice_lengths_A": [4.24, 4.24, 4.24], "face": "(110)", "cells_in_the_ending": 1, "outer_planes_before_relaxing": "Cu, Cu₂O₂ at 1.5 Å, Cu₂ at 3.0 Å (the cut goes through a plane of Cu₂, and leaves it partly filled, with Cu)", "on_the_relaxed_bare_face": "each element's outermost atom lies at a depth of 0.0 Å for Cu and 0.4 Å for O", "note": "The lattice lengths are the unstrained crystal's, and the bare levels the strained film's.", "hse06_gap_eV": 1.95, "r2scan_rvv10_gap_without_spin_orbit_coupling_eV": 0.79, "spin_orbit_coupling_included": true, "bare_ionisation_energy_eV": 5.22, "bare_electron_affinity_eV": 3.27}, "fit": "2 cells of Cu₂O(110) on 3 of CaSe(100), with [001] along [011], in 52.6 Å² and 138 atoms; the film is strained by +4.7% and −1.3% in the plane and −3.2% along its normal", "values": {"valence_offset_eV": 0.27, "conduction_offset_eV": -0.63, "work_of_separation_J_per_m2": 1.19, "shortest_distance_across_A": 2.26, "interface_dipole_eV": 0.45, "alignment": "straddling (type I), with the lower conduction edge in Cu₂O and the higher valence edge in Cu₂O"}, "standard_errors": {}, "definitions": {"valence_offset_eV": "The film's valence edge less the substrate's.", "conduction_offset_eV": "The film's conduction edge less the substrate's.", "work_of_separation_J_per_m2": "The energy to part the interface into two relaxed slabs, with the film still strained.", "shortest_distance_across_A": "The shortest distance between an atom of the substrate and one of the film.", "interface_dipole_eV": "How far joining raises the film's levels against the substrate's, from where a common vacuum level puts them."}, "search": ["the learned potential PET-MAD, with D3's dispersion, relaxed 32 placings, and has a work of separation of 1.27 J/m² for this one", "CaSe ends, before relaxing and in one cell of its face, in CaSe, CaSe at 3.0 Å", "Cu₂O ends, before relaxing and in one cell of its face, in Cu, Cu₂O₂ at 1.5 Å, Cu₂ at 3.0 Å (the cut goes through a plane of Cu₂, and leaves it partly filled, with Cu)"], "other_endings": [], "bonding": "shortest distance across 2.26 Å (Cu–Se, the film's atom first); contacts within 1.17 times their covalent radii and 0.7 Å of both atoms' shortest: Cu–Se 3.8 per nm² at 2.26 Å, O–Ca 3.8 per nm² at 2.40–2.46 Å, Cu–Ca 5.7 per nm² at 3.05–3.57 Å", "structure": {"cell_A": [[4.186, 0.0, 0.0], [0.0, 12.559, 0.0], [0.0, 0.0, 56.0]], "symbols": "Ca Se Ca Se Ca Se Ca Se Ca Se Ca Se Ca Se Ca Se Ca Se Ca Se Ca Se Ca Se Ca Se Ca Se Ca Se Ca Se Ca Se Ca Se Ca Se Ca Se Ca Se Cu Cu Cu O O Cu Cu Cu Cu O O Cu Cu Cu Cu O O Cu Cu Cu Cu O O Cu Cu Cu Cu O O Cu Cu Cu Cu O O Cu Cu Cu Cu O O Cu Cu Cu Cu O O Cu Cu Cu Cu O O Cu Cu Cu Cu O O Cu Cu Cu Cu O O Cu Cu Cu Cu O O Cu Cu Cu Cu O O Cu Cu Cu Cu O O Cu Cu Cu Cu O O Cu Cu Cu Cu O O Cu", "substrate_atoms": 42, "positions_from_the_learned_potential_A": [[0.0, 12.56, 7.33], [2.09, 2.09, 7.22], [2.09, 2.09, 10.19], [4.18, 12.56, 10.23], [0.0, 0.0, 13.17], [2.09, 2.09, 13.17], [2.09, 2.09, 16.13], [0.0, 0.0, 16.13], [0.0, 0.0, 19.09], [2.09, 2.09, 19.09], [2.1, 2.07, 21.97], [0.02, 0.01, 22.12], [4.14, 0.07, 25.31], [2.1, 2.1, 24.87], [0.0, 4.19, 7.33], [2.09, 6.28, 7.22], [2.09, 6.28, 10.19], [4.18, 4.19, 10.23], [0.0, 4.19, 13.17], [2.09, 6.28, 13.17], [2.09, 6.28, 16.13], [0.0, 4.19, 16.13], [0.0, 4.19, 19.09], [2.09, 6.28, 19.09], [2.08, 6.33, 22.04], [4.18, 4.19, 21.97], [4.18, 4.24, 24.8], [2.04, 6.18, 24.98], [0.0, 8.37, 7.33], [2.09, 10.46, 7.22], [2.09, 10.47, 10.19], [4.18, 8.37, 10.23], [0.0, 8.37, 13.17], [2.09, 10.47, 13.17], [2.09, 10.47, 16.13], [0.0, 8.37, 16.13], [0.0, 8.37, 19.09], [2.09, 10.47, 19.09], [2.12, 10.46, 22.06], [0.0, 8.39, 22.1], [4.1, 8.18, 25.28], [2.11, 10.45, 24.98], [3.52, 7.33, 48.78], [0.86, 5.67, 48.02], [0.86, 8.99, 48.02], [1.68, 7.33, 48.26], [4.02, 10.47, 48.1], [2.83, 10.47, 46.72], [2.55, 7.32, 46.56], [0.67, 8.88, 45.26], [0.67, 5.77, 45.25], [1.64, 10.47, 45.29], [3.85, 7.33, 45.23], [2.71, 7.32, 43.81], [2.71, 10.46, 43.81], [0.62, 5.75, 42.36], [0.62, 8.89, 42.36], [1.59, 7.32, 42.36], [3.83, 10.46, 42.36], [2.71, 10.46, 40.91], [2.71, 7.32, 40.91], [0.62, 8.89, 39.46], [0.62, 5.75, 39.46], [1.59, 10.46, 39.46], [3.83, 7.32, 39.46], [2.71, 7.32, 38.01], [2.71, 10.46, 38.01], [0.62, 5.75, 36.56], [0.62, 8.89, 36.56], [1.59, 7.32, 36.56], [3.83, 10.46, 36.56], [2.71, 10.46, 35.1], [2.71, 7.32, 35.11], [0.62, 8.89, 33.65], [0.62, 5.75, 33.65], [1.59, 10.46, 33.65], [3.83, 7.32, 33.65], [2.71, 7.32, 32.2], [2.71, 10.46, 32.2], [0.62, 5.73, 30.69], [0.79, 8.83, 30.9], [1.7, 7.24, 30.66], [4.08, 10.44, 30.99], [2.78, 10.46, 29.7], [2.68, 7.3, 29.07], [0.42, 8.96, 28.22], [0.42, 5.88, 27.93], [1.4, 10.47, 28.52], [3.76, 7.49, 27.56], [2.13, 3.21, 26.83], [3.52, 1.05, 48.78], [0.86, 11.95, 48.02], [0.86, 2.71, 48.02], [1.68, 1.05, 48.26], [4.02, 4.19, 48.1], [2.83, 4.19, 46.72], [2.55, 1.04, 46.56], [0.67, 2.6, 45.26], [0.67, 12.05, 45.25], [1.64, 4.19, 45.29], [3.85, 1.05, 45.23], [2.71, 1.04, 43.81], [2.71, 4.18, 43.81], [0.62, 12.03, 42.36], [0.62, 2.61, 42.36], [1.59, 1.04, 42.36], [3.83, 4.18, 42.36], [2.71, 4.18, 40.91], [2.71, 1.04, 40.91], [0.62, 2.61, 39.46], [0.62, 12.03, 39.46], [1.59, 4.18, 39.46], [3.83, 1.04, 39.46], [2.71, 1.04, 38.01], [2.71, 4.18, 38.01], [0.62, 12.03, 36.56], [0.62, 2.61, 36.56], [1.59, 1.04, 36.56], [3.83, 4.18, 36.56], [2.71, 4.18, 35.1], [2.71, 1.04, 35.11], [0.62, 2.61, 33.65], [0.62, 12.03, 33.65], [1.59, 4.18, 33.65], [3.83, 1.04, 33.65], [2.71, 1.04, 32.2], [2.71, 4.18, 32.2], [0.76, 12.07, 30.92], [0.59, 2.66, 30.77], [1.63, 1.13, 30.71], [3.75, 4.21, 30.7], [2.46, 4.16, 29.36], [2.57, 0.99, 29.11], [0.11, 2.54, 28.06], [0.38, 11.97, 28.26], [1.11, 4.16, 28.09], [3.64, 0.84, 27.6], [2.76, 10.43, 27.15]], "relaxed_positions_A": [[0.0, 12.56, 7.33], [2.09, 2.09, 7.22], [2.09, 2.09, 10.19], [4.18, 12.56, 10.23], [0.0, 0.0, 13.17], [2.09, 2.09, 13.17], [2.09, 2.09, 16.13], [0.0, 0.0, 16.13], [0.0, 0.0, 19.09], [2.09, 2.09, 19.09], [2.1, 2.07, 21.97], [0.02, 0.0, 22.12], [4.14, 0.07, 25.3], [2.1, 2.1, 24.88], [0.0, 4.19, 7.33], [2.09, 6.28, 7.22], [2.09, 6.28, 10.19], [4.18, 4.19, 10.23], [0.0, 4.19, 13.17], [2.09, 6.28, 13.17], [2.09, 6.28, 16.13], [0.0, 4.19, 16.13], [0.0, 4.19, 19.09], [2.09, 6.28, 19.09], [2.09, 6.32, 22.04], [4.19, 4.18, 21.96], [4.18, 4.22, 24.79], [2.05, 6.16, 24.98], [0.0, 8.37, 7.33], [2.09, 10.46, 7.22], [2.09, 10.47, 10.19], [4.18, 8.37, 10.23], [0.0, 8.37, 13.17], [2.09, 10.47, 13.17], [2.09, 10.47, 16.13], [0.0, 8.37, 16.13], [0.0, 8.37, 19.09], [2.09, 10.47, 19.09], [2.12, 10.46, 22.06], [0.01, 8.38, 22.1], [4.11, 8.16, 25.28], [2.1, 10.44, 24.99], [3.49, 7.33, 48.8], [0.83, 5.67, 48.04], [0.84, 8.99, 48.04], [1.66, 7.33, 48.28], [3.99, 10.47, 48.12], [2.8, 10.47, 46.74], [2.52, 7.32, 46.58], [0.65, 8.88, 45.28], [0.65, 5.77, 45.27], [1.61, 10.47, 45.31], [3.83, 7.33, 45.25], [2.68, 7.32, 43.83], [2.68, 10.46, 43.84], [0.59, 5.75, 42.38], [0.59, 8.89, 42.38], [1.56, 7.32, 42.38], [3.81, 10.46, 42.38], [2.68, 10.46, 40.93], [2.68, 7.32, 40.93], [0.59, 8.89, 39.48], [0.59, 5.75, 39.48], [1.56, 10.46, 39.48], [3.81, 7.32, 39.48], [2.68, 7.32, 38.03], [2.68, 10.46, 38.03], [0.59, 5.75, 36.58], [0.59, 8.89, 36.58], [1.56, 7.32, 36.58], [3.81, 10.46, 36.58], [2.68, 10.46, 35.12], [2.68, 7.32, 35.13], [0.59, 8.89, 33.67], [0.59, 5.75, 33.67], [1.56, 10.46, 33.67], [3.81, 7.32, 33.67], [2.68, 7.32, 32.22], [2.68, 10.46, 32.22], [0.6, 5.74, 30.71], [0.78, 8.82, 30.9], [1.7, 7.23, 30.66], [4.07, 10.44, 31.03], [2.79, 10.45, 29.71], [2.7, 7.32, 29.08], [0.44, 8.96, 28.21], [0.42, 5.88, 27.92], [1.41, 10.48, 28.53], [3.77, 7.49, 27.56], [2.12, 3.21, 26.84], [3.49, 1.05, 48.8], [0.83, 11.95, 48.04], [0.84, 2.71, 48.04], [1.66, 1.05, 48.28], [3.99, 4.19, 48.12], [2.8, 4.19, 46.74], [2.52, 1.04, 46.58], [0.65, 2.6, 45.28], [0.65, 12.05, 45.27], [1.61, 4.19, 45.31], [3.83, 1.05, 45.25], [2.68, 1.04, 43.83], [2.68, 4.18, 43.84], [0.59, 12.03, 42.38], [0.59, 2.61, 42.38], [1.56, 1.04, 42.38], [3.81, 4.18, 42.38], [2.68, 4.18, 40.93], [2.68, 1.04, 40.93], [0.59, 2.61, 39.48], [0.59, 12.03, 39.48], [1.56, 4.18, 39.48], [3.81, 1.04, 39.48], [2.68, 1.04, 38.03], [2.68, 4.18, 38.03], [0.59, 12.03, 36.58], [0.59, 2.61, 36.58], [1.56, 1.04, 36.58], [3.81, 4.18, 36.58], [2.68, 4.18, 35.12], [2.68, 1.04, 35.13], [0.59, 2.61, 33.67], [0.59, 12.03, 33.67], [1.56, 4.18, 33.67], [3.81, 1.04, 33.67], [2.68, 1.04, 32.22], [2.68, 4.18, 32.22], [0.74, 12.08, 30.93], [0.57, 2.65, 30.77], [1.62, 1.13, 30.7], [3.74, 4.2, 30.73], [2.46, 4.18, 29.36], [2.57, 0.99, 29.11], [0.1, 2.54, 28.05], [0.37, 11.96, 28.25], [1.1, 4.16, 28.1], [3.64, 0.83, 27.59], [2.77, 10.42, 27.16]], "largest_force_eV_per_A": 0.02}, "notes_on_the_results": {"warnings": ["Cu₂O's bare levels, and so the dipole, are those of its partly filled plane, and may be far from a real surface's. So may the line-up, where the crystals hardly bond.", "Alone, the slab of Cu₂O has rearranged, moving an atom of Cu by 1.9 Å. Its bare levels are that slab's, and the work is measured against it."]}, "run_times": ["structure search with the learned potential PET-MAD and D3 (138 atoms): 312 s on 16 vCPUs (AMD EPYC).", "r²SCAN+rVV10 potentials and edges of a bulk crystal in our DFT code, 2 runs (2 to 6 atoms): 6 to 9 s each on 16 vCPUs (AMD EPYC).", "HSE06 band edges of a bulk crystal in our DFT code, 2 runs (2 to 6 atoms): 5 to 9 s each on 16 vCPUs (AMD EPYC).", "r²SCAN+rVV10 relaxation of a slab in our DFT code, 3 runs (42 to 138 atoms): 27 to 550 s each on 16 vCPUs (AMD EPYC).", "r²SCAN+rVV10 single point of a slab in our DFT code, 3 runs (42 to 138 atoms): 62 to 285 s each on 16 vCPUs (AMD EPYC, Intel Xeon)."]}